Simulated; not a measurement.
{"property": "wetting of a surface by a metal: the energies of its first pseudomorphic layers", "metal": "V", "substrate": "Nb(110)", "series": ["Whole layers on Nb(110), by the metal", "Whole layers of V, by the substrate"], "slab": "The slab was cut from the bulk crystal, and its lowest 2 atoms are held. Its cell has 8 atoms.", "method": "Plane-wave PAW DFT, with a dipole correction, a 17×15 k-mesh and 0.15 eV of Gaussian smearing, from which the energies are extrapolated to none. r²SCAN+rVV10 (cutoff 450 eV) chose the structures. PBEsol (420 eV), rev-vdW-DF2 (420 eV) and RPBE (420 eV) relaxed those again wherever they give a value, with no wider search. Each of these has its own lattice constant. In the DFT code each final energy had a search for lower electronic states with collinear spins, which doesn't try every magnetic order. There is no spin–orbit, zero-point or thermal term, and no vibrations were calculated. The free atom is in each method's lowest state, which needn't be the real atom's.", "search": "Each layer has one atom in the face's smallest cell. It was relaxed from each deep hollow of the best stack so far. Each method then relaxed the best again from a shifted start with no symmetry, while the other places may be saddles. The buried layer began as the first, with its atom and the substrate's top one swapped. The face's smallest cell allows nothing with a longer period, such as a slightly denser or looser layer, a dislocation, a ripple, or an alloy or antiferromagnetic order within a layer, any of which could lie lower. The clean face is unreconstructed too, which favours wetting where the real one reconstructs.", "definitions": "A layer's energy is the best stack's with it less the best without it, for each atom, over the unstrained bulk metal. If the first is negative, a whole layer is lower than large islands on this bare surface, so the metal wets it in equilibrium. If it's positive, this pseudomorphic layer alone doesn't wet.", "known_errors": "This method missed our own mark against measurements. In r²SCAN+rVV10 the first layer's sign gave the observed growth in 29 of 35 pairs, and wrongly said 'wets' in 1 and 'does not wet' in 5, while guessing that metals alone are wetted gets 29. Most of the latter misses are cobalt's. Real growth needn't be in equilibrium, and no nitride or carbide was among those pairs. On twelve of their own faces, metals' layers, which should be zero, were within 0.04 eV of it (about 1% of their cohesive energies). The smallest cell can hold a layer that isn't stable. Growing a stack layer by layer can miss a lower one. ", "doubts": ["Some of these results are doubtful; see the notes after them."], "layers'_energies_over_the_bulk_metal_eV": {"layer 1": {"r²SCAN+rVV10": 0.15, "PBEsol": 0.4, "rev-vdW-DF2": 0.37, "RPBE": 0.27}, "layer 2": {"r²SCAN+rVV10": 0.02, "PBEsol": -0.03, "rev-vdW-DF2": -0.04, "RPBE": 0.02}, "layer 3": {"r²SCAN+rVV10": 0.11, "PBEsol": 0.11, "rev-vdW-DF2": 0.11, "RPBE": 0.11}}, "agreement_on_the_sign": {"layer 1": "all 4 methods agree", "layer 2": "too close to tell, as a value is within 0.04 eV of zero", "layer 3": "all 4 methods agree"}, "first_layer's_change_of_the_surface_energy_J_per_m2": {"r²SCAN+rVV10": 0.32, "PBEsol": 0.84, "rev-vdW-DF2": 0.77, "RPBE": 0.56}, "first_layer's_binding_against_free_atoms_eV": {"r²SCAN+rVV10": 4.76, "PBEsol": 5.58, "rev-vdW-DF2": 5.19, "RPBE": 4.56}, "first_layer_buried_under_the_substrate's_top_layer_over_lying_on_it_eV": {"r²SCAN+rVV10": -0.04, "PBEsol": -0.27, "rev-vdW-DF2": -0.25, "RPBE": -0.17}, "free_atom's_unpaired_electrons": {"r²SCAN+rVV10": 5.0, "PBEsol": 5.0, "rev-vdW-DF2": 5.0, "RPBE": 5.0}, "bulk_metal_cohesive_energy_eV": {"r²SCAN+rVV10": 4.91, "PBEsol": 5.97, "rev-vdW-DF2": 5.56, "RPBE": 4.83}, "in_r²SCAN+rVV10": {"surface_cell_ang": [[2.852, 0.0], [1.902, 2.689]], "bulk_metal": "bcc, with a = 2.975 Å", "principal_strains_of_the_layers_percent": {"against its own bcc (110)": [10.7, 10.7]}, "clean_slab": {"work_function_eV": 4.68}, "with 1 layer": {"neighbours_beneath_from_the_first_layer_up": ["2 Nb at 2.62 Å, and straight above Nb at a depth of 4.41 Å"], "bader_charges_from_the_first_layer_up_e": [0.07], "Hirshfeld_moments_from_the_first_layer_up_muB": [2.28], "top_layer's_d_band_centre_within_-10_to_8_eV_of_the_Fermi_level_eV": 0.67, "work_function_eV": 3.61, "atoms_ang": ["Nb 0.000 0.000 2.000", "Nb 0.951 1.345 4.329", "Nb -0.001 0.000 6.652", "Nb 0.950 1.345 8.977", "Nb -0.002 0.002 11.308", "Nb 0.949 1.348 13.634", "Nb -0.002 0.005 15.961", "Nb 0.949 1.351 18.341", "V 1.900 2.696 20.373"]}, "with 2 layers": {"neighbours_beneath_from_the_first_layer_up": ["2 Nb at 2.70 Å, and straight above Nb at a depth of 4.46 Å", "2 V at 2.45 Å, and straight above Nb at a depth of 3.95 Å"], "bader_charges_from_the_first_layer_up_e": [0.09, -0.03], "Hirshfeld_moments_from_the_first_layer_up_muB": [0.81, -2.33], "top_layer's_d_band_centre_within_-10_to_8_eV_of_the_Fermi_level_eV": 0.77, "work_function_eV": 3.64, "atoms_ang": ["Nb 0.000 0.000 2.000", "Nb 0.951 1.345 4.329", "Nb 0.001 0.000 6.650", "Nb 0.953 1.345 8.980", "Nb 0.003 0.000 11.303", "Nb 0.954 1.345 13.636", "Nb 0.004 0.000 15.968", "Nb 0.954 1.344 18.294", "V 1.904 2.688 20.432", "V 2.853 4.034 22.243"]}, "with 3 layers": {"neighbours_beneath_from_the_first_layer_up": ["2 Nb at 2.64 Å, and straight above Nb at a depth of 4.42 Å", "2 V at 2.49 Å, and straight above Nb at a depth of 3.93 Å", "2 V at 2.44 Å, and straight above V at a depth of 3.67 Å"], "bader_charges_from_the_first_layer_up_e": [0.1, -0.01, -0.02], "Hirshfeld_moments_from_the_first_layer_up_muB": [0.67, -0.78, 2.25], "top_layer's_d_band_centre_within_-10_to_8_eV_of_the_Fermi_level_eV": 0.76, "work_function_eV": 3.65, "atoms_ang": ["Nb 0.000 0.000 2.000", "Nb 0.951 1.345 4.329", "Nb 0.000 0.000 6.651", "Nb 0.951 1.345 8.979", "Nb 0.001 0.000 11.305", "Nb 0.952 1.345 13.637", "Nb 0.002 0.000 15.964", "Nb 0.954 1.344 18.317", "V 1.905 2.689 20.382", "V 2.857 4.033 22.246", "V 3.808 5.377 24.052"]}, "with the buried layer": {"top_atoms_ang": ["Nb 0.944 1.337 13.639", "Nb -0.008 -0.010 15.951", "V 0.942 1.334 18.040", "Nb 1.892 2.678 19.994"]}}, "notes_on_the_results": {"doubts": ["The program questioned the state or energy of the free atom in PBEsol (fractionally_occupied_shell) and the free atom in rev-vdW-DF2 (fractionally_occupied_shell)."]}, "run_times": ["r²SCAN+rVV10 relaxation of a bulk metal in the DFT code, 2 runs (1 atoms): 10 s each on 8 vCPUs (AMD EPYC).", "r²SCAN+rVV10 relaxation of a clean slab (8 atoms): 112 s on 16 vCPUs (AMD EPYC).", "r²SCAN+rVV10 relaxation of whole layers, with the search for lower states, in the DFT code, 8 runs (9 to 11 atoms): 397 to 1,143 s each on 8 vCPUs (AMD EPYC).", "r²SCAN+rVV10 relaxation of whole layers from a shifted start, with no symmetry, in the DFT code, 4 runs (9 to 11 atoms): 138 to 253 s each on 8 vCPUs (AMD EPYC).", "PBEsol relaxation of a bulk metal in the DFT code, 2 runs (1 atoms): 8 to 11 s each on 8 vCPUs (AMD EPYC).", "PBEsol relaxation of a clean slab (8 atoms): 14 s on 16 vCPUs (AMD EPYC).", "PBEsol relaxation of whole layers, with the search for lower states, in the DFT code, 4 runs (9 to 11 atoms): 128 to 469 s each on 8 vCPUs (AMD EPYC).", "PBEsol relaxation of whole layers from a shifted start, with no symmetry, in the DFT code, 4 runs (9 to 11 atoms): 77 to 173 s each on 8 vCPUs (AMD EPYC, Intel Xeon).", "rev-vdW-DF2 relaxation of a bulk metal in the DFT code, 2 runs (1 atoms): 9 to 11 s each on 8 vCPUs (AMD EPYC).", "rev-vdW-DF2 relaxation of a clean slab (8 atoms): 19 s on 16 vCPUs (AMD EPYC).", "rev-vdW-DF2 relaxation of whole layers, with the search for lower states, in the DFT code, 4 runs (9 to 11 atoms): 147 to 418 s each on 8 vCPUs (AMD EPYC).", "rev-vdW-DF2 relaxation of whole layers from a shifted start, with no symmetry, in the DFT code, 4 runs (9 to 11 atoms): 58 to 123 s each on 8 vCPUs (AMD EPYC).", "RPBE relaxation of a bulk metal in the DFT code, 2 runs (1 atoms): 8 to 10 s each on 8 vCPUs (AMD EPYC).", "RPBE relaxation of a clean slab (8 atoms): 16 s on 16 vCPUs (AMD EPYC).", "RPBE relaxation of whole layers, with the search for lower states, in the DFT code, 4 runs (9 to 11 atoms): 168 to 386 s each on 8 vCPUs (AMD EPYC).", "RPBE relaxation of whole layers from a shifted start, with no symmetry, in the DFT code, 4 runs (9 to 11 atoms): 82 to 389 s each on 8 vCPUs (AMD EPYC).", "r²SCAN+rVV10 single point of a clean slab, with the search for lower states, in the DFT code (8 atoms): 85 s on 16 vCPUs (AMD EPYC).", "r²SCAN+rVV10 states of a free atom in the DFT code (1 atoms): 68 s on 8 vCPUs (AMD EPYC).", "PBEsol single point of a clean slab, with the search for lower states, in the DFT code (8 atoms): 44 s on 16 vCPUs (AMD EPYC).", "PBEsol states of a free atom in the DFT code (1 atoms): 22 s on 8 vCPUs (AMD EPYC).", "rev-vdW-DF2 single point of a clean slab, with the search for lower states, in the DFT code (8 atoms): 45 s on 16 vCPUs (AMD EPYC).", "rev-vdW-DF2 states of a free atom in the DFT code (1 atoms): 48 s on 8 vCPUs (AMD EPYC).", "RPBE single point of a clean slab, with the search for lower states, in the DFT code (8 atoms): 42 s on 16 vCPUs (AMD EPYC).", "RPBE states of a free atom in the DFT code (1 atoms): 31 s on 8 vCPUs (AMD EPYC)."]}